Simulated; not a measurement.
{"series": "Covers on the 1.14 nm (110) film of Cu (fcc)", "what_changes": "the element on its upper face, at 5.5 atoms per nm²", "about": "These values are gathered from the members' own records, and the series may have further members that aren't given here. A pair of members is compared in the methods that have both. The methods disagree on it if two put it in opposite orders, each by more than any stated margin, and it's otherwise too close to tell if one is within that margin. Signs are counted likewise. A percentage is null where the mean size is within the margin. Agreement between methods doesn't show that they're right.", "quantities": [{"quantity": "the change in the ballistic conductance along [1-10], in % of the bare film's", "methods_and_checks": ["Plane-wave DFT in VASP, for perfect, free-standing cuts through the crystal, relaxed in r²SCAN, and scaled to each other method's lattice. The cover has one atom in every 2 repeats of the bare film, or 5.5 per nm². It's perfectly ordered, so it changes the bands but scatters nothing. Its atoms lie 4.4 Å apart, in rows that are 4.1 Å apart and run at 55° to [1-10] and 35° to [001]. Sizes are nominal. The ballistic conductance counts the open channels at 300 K, and isn't a resistivity. It hasn't been checked against measurements."], "members": [{"member": "Cl", "r²SCAN": -22.0, "PBEsol": -22.0, "RPBE": -24.0}, {"member": "F", "r²SCAN": -22.0, "PBEsol": -22.0, "RPBE": -23.0}, {"member": "H", "r²SCAN": -36.0, "PBEsol": -37.0, "RPBE": -37.0}, {"member": "N", "note": "In r²SCAN the cover is unstable to its molecules at this coverage.", "r²SCAN": -46.0, "PBEsol": -49.0, "RPBE": -46.0}, {"member": "O", "r²SCAN": -44.0, "PBEsol": -44.0, "RPBE": -44.0}], "agreement": {"margin": 3.0, "all methods": {"on_each_member's_sign": {"agree": 5, "disagree": 0}, "on_each_pair's_order": {"agree": 8, "disagree": 0, "too_close_to_tell": 2}}, "PBEsol against r²SCAN": {"on_each_member's_sign": {"agree": 5, "disagree": 0}, "on_each_pair's_order": {"agree": 8, "disagree": 0, "too_close_to_tell": 2}, "mean_difference": -0.8, "mean_absolute_difference_as_percent_of_the_mean_size": 2.4, "mean_absolute_difference_in_changes_between_members_as_percent_of_their_mean_size": 10.0}, "RPBE against r²SCAN": {"on_each_member's_sign": {"agree": 5, "disagree": 0}, "on_each_pair's_order": {"agree": 8, "disagree": 0, "too_close_to_tell": 2}, "mean_difference": -0.8, "mean_absolute_difference_as_percent_of_the_mean_size": 2.4, "mean_absolute_difference_in_changes_between_members_as_percent_of_their_mean_size": 7.1}}}, {"quantity": "the change in the ballistic conductance along [001], in % of the bare film's", "methods_and_checks": ["Plane-wave DFT in VASP, for perfect, free-standing cuts through the crystal, relaxed in r²SCAN, and scaled to each other method's lattice. The cover has one atom in every 2 repeats of the bare film, or 5.5 per nm². It's perfectly ordered, so it changes the bands but scatters nothing. Its atoms lie 4.4 Å apart, in rows that are 4.1 Å apart and run at 55° to [1-10] and 35° to [001]. Sizes are nominal. The ballistic conductance counts the open channels at 300 K, and isn't a resistivity. It hasn't been checked against measurements."], "members": [{"member": "Cl", "r²SCAN": -16.0, "PBEsol": -16.0, "RPBE": -14.0}, {"member": "F", "r²SCAN": -18.0, "PBEsol": -18.0, "RPBE": -15.0}, {"member": "H", "r²SCAN": -22.0, "PBEsol": -22.0, "RPBE": -21.0}, {"member": "N", "note": "In r²SCAN the cover is unstable to its molecules at this coverage.", "r²SCAN": -39.0, "PBEsol": -39.0, "RPBE": -38.0}, {"member": "O", "r²SCAN": -36.0, "PBEsol": -35.0, "RPBE": -32.0}], "agreement": {"margin": 3.0, "all methods": {"on_each_member's_sign": {"agree": 5, "disagree": 0}, "on_each_pair's_order": {"agree": 8, "disagree": 0, "too_close_to_tell": 2}}, "PBEsol against r²SCAN": {"on_each_member's_sign": {"agree": 5, "disagree": 0}, "on_each_pair's_order": {"agree": 8, "disagree": 0, "too_close_to_tell": 2}, "mean_difference": 0.2, "mean_absolute_difference_as_percent_of_the_mean_size": 0.8, "mean_absolute_difference_in_changes_between_members_as_percent_of_their_mean_size": 3.1}, "RPBE against r²SCAN": {"on_each_member's_sign": {"agree": 5, "disagree": 0}, "on_each_pair's_order": {"agree": 8, "disagree": 0, "too_close_to_tell": 2}, "mean_difference": 2.2, "mean_absolute_difference_as_percent_of_the_mean_size": 8.4, "mean_absolute_difference_in_changes_between_members_as_percent_of_their_mean_size": 12.5}}}]}